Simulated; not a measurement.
{"property": "ideal shear strength", "host": "Cu6Sn5", "host_structure": "η′-phase", "load": "shear on (1 0 0) along [0 1 0]", "series": ["Ideal strengths of η′-phase Cu6Sn5", "The ideal strength of η′-phase crystals in shear on (1 0 0) along [0 1 0]"], "definition": "The crystal's (1 0 0) planes, whose normal is z, are sheared evenly towards [0 1 0], which is x, with its atoms and the other five stresses relaxed. The ideal strength is the first peak of the true stress against the engineering strain, along a path that keeps the cell's periodicity and the symmetry that the load leaves. It is an upper bound for a crystal with no defects, and real ones usually fail far below it.", "method": "r²SCAN, PBEsol and RPBE each relaxed the crystal and followed its own path, in VASP 6.6.1 (a patched build), in a cell of 22 atoms with 240 k-points and Methfessel–Paxton smearing of 0.2 eV. All values are from plane waves to 600 eV and the PAW datasets Cu_GW and Sn_d_GW. Stresses were corrected for the basis's Pulay stress. An optimiser of ours relaxed whatever the load's symmetry leaves free, until what was left should change the stress by about 1% or 0.02 GPa, though a point, even the peak, can be some 6% high where the crystal is about to give way. The highest point was then nudged, within that symmetry, and relaxed again more tightly. A fall of under 2% or 0.12 GPa isn't counted as a peak. The peak is the highest calculated point, so its strain can be off by half a step, and its stress can be about 2% low. The runs had no spin. There is no spin–orbit coupling, zero-point motion or temperature.", "known_errors": "On the cases calculated so far, the main method missed its check against published measurements, most of them taken from abstracts or at second hand: a crystal's lowest limit in shear differed from the stress at an indenter's first pop-in by 38% (1.9 GPa) at the median of 22 crystals, and was the higher in 12, and the order was right in 83% of the pairs whose measurements differ by over 30%. In a sample of cases, a finer k-mesh with less smearing moved most peaks by under 1%, but several metals' by up to 7%. Where a curve pauses, the mesh can also decide whether that pause counts as the first peak, and so change the value severalfold. Single points in a second code, our DFT code, on the same structures gave most peak stresses within 2%, and all over 1 GPa within 6%. A metal's first slope is less certain than its peak. ", "doubts": ["Some of these results are doubtful; see the notes after them."], "peak_stress_GPa": {"r2SCAN": 6.06, "PBEsol": 6.19, "RPBE": 4.48}, "agreement": "The methods span 1.71 GPa, or 31% of their mean size.", "strain_at_the_peak_percent": {"r2SCAN": 19.0, "PBEsol": 19.7, "RPBE": 19.2}, "how_the_path_ends": {"r2SCAN, PBEsol and RPBE": "The stress passes through a smooth peak."}, "earlier_instability": "Whether a distortion that the path forbids sets in earlier wasn't tested.", "unstrained_crystal": {"space_group": "C2/c (15)", "conventional_cell_to_which_the_indices_refer": {"r2SCAN": {"a_ang": 11.0, "b_ang": 7.286, "c_ang": 9.801, "beta": 98.49}, "PBEsol": {"a_ang": 10.933, "b_ang": 7.248, "c_ang": 9.746, "beta": 98.52}, "RPBE": {"a_ang": 11.268, "b_ang": 7.47, "c_ang": 10.05, "beta": 98.56}}, "structure_r2SCAN": {"cell_ang": [[-3.643, -0.812, 5.44], [3.643, -0.812, 5.44], [0.0, 9.801, 0.0]], "atoms_ang": ["Cu -0.183 1.015 6.540", "Cu -0.183 2.262 4.340", "Cu 0.183 7.162 4.340", "Cu 0.183 5.916 6.540", "Cu 0.032 4.659 8.773", "Cu 0.032 8.420 2.106", "Cu -0.032 3.519 2.106", "Cu -0.032 -0.242 8.773", "Cu 0.000 0.000 0.000", "Cu 0.000 4.901 0.000", "Cu -2.466 1.638 5.440", "Cu 2.466 6.539 5.440", "Sn 1.188 4.554 4.258", "Sn 1.188 8.524 6.621", "Sn -1.188 3.624 6.621", "Sn -1.188 -0.347 4.258", "Sn 1.139 2.224 8.553", "Sn 1.139 1.053 2.326", "Sn -1.139 5.954 2.326", "Sn -1.139 7.124 8.553", "Sn 2.194 1.638 5.440", "Sn -2.194 6.539 5.440"]}}, "path_r2SCAN": {"columns": ["strain_percent", "stress_GPa", "energy_meV_per_atom", "volume_change_percent", "strain_along_z_percent", "the_Cu–Sn_bond_that_stretches_most_ang"], "rows": ["0.0 | 0.0 | 0.0 | 0.0 | 0.0 | 2.806", "1.4 | 0.58 | 0.5 | 0.0 | 0.0 | 2.822", "3.5 | 1.42 | 2.7 | 0.1 | 0.0 | 2.85", "7.0 | 2.82 | 10.9 | 0.3 | 0.1 | 2.902", "10.5 | 4.2 | 24.4 | 0.8 | 0.5 | 2.965", "14.0 | 5.44 | 43.1 | 1.3 | 0.9 | 3.039", "17.5 | 6.03 | 65.4 | 2.0 | 1.6 | 3.155", "19.0 | 6.06 | 75.2 | 2.4 | 1.9 | 3.239", "21.0 | 5.98 | 89.1 | 2.9 | 2.4 | 3.333", "24.5 | 5.22 | 112.8 | 4.0 | 4.8 | 3.465"]}, "path_PBEsol_strain_percent_and_stress_GPa": "0.0 0.0; 1.4 0.57; 3.5 1.42; 7.0 2.83; 10.5 4.24; 14.0 5.49; 17.5 6.1; 19.7 6.19; 21.0 6.16; 22.8 6.0; 24.5 5.04", "path_RPBE_strain_percent_and_stress_GPa": "0.0 0.0; 1.4 0.45; 3.5 1.09; 7.0 2.11; 10.5 3.19; 14.0 4.09; 17.5 4.45; 19.2 4.48; 21.0 4.44; 24.5 3.46", "at_the_highest_stress_r2SCAN": {"space_group": "P-1 (2)", "stresses_xx_yy_zz_yz_xz_xy_GPa_tension_positive": [0.01, 0.0, 0.0, 0.0, 6.06, 0.0], "bonds_in_the_cell_with_their_lengths_unstrained_and_here_ang": ["2 Cu–Sn: 2.81 to 3.24", "2 Cu–Cu: 2.65 to 3.05", "2 Cu–Sn: 2.75 to 3.06", "2 Cu–Sn: 2.74 to 2.99", "2 Cu–Sn: 2.71 to 2.93", "2 Cu–Sn: 2.76 to 2.97", "2 Cu–Cu: 2.61 to 2.78", "34 more sets", "2 Cu–Cu: 2.61 to 2.49", "2 Cu–Cu: 2.65 to 2.52", "2 Cu–Sn: 2.81 to 2.67"], "structure": {"cell_ang": [[-2.638, -0.772, 5.543], [4.67, -0.772, 5.543], [0.19, 9.817, 0.0]], "atoms_ang": ["Cu 1.067 1.122 6.709", "Cu 0.723 2.324 4.456", "Cu 1.155 7.151 4.376", "Cu 1.500 5.949 6.629", "Cu 1.763 4.679 8.868", "Cu 0.679 8.446 2.180", "Cu 0.459 3.594 2.217", "Cu 1.544 -0.173 8.905", "Cu 0.000 0.000 0.000", "Cu 0.095 4.909 0.000", "Cu -1.409 1.754 5.606", "Cu 3.632 6.519 5.479", "Sn 2.089 4.561 4.320", "Sn 2.451 8.563 6.585", "Sn 0.134 3.712 6.765", "Sn -0.228 -0.290 4.500", "Sn 2.771 2.198 8.716", "Sn 1.495 1.039 2.291", "Sn -0.549 6.075 2.370", "Sn 0.728 7.234 8.795", "Sn 3.291 1.795 5.545", "Sn -1.069 6.478 5.540"]}}, "notes_on_the_results": {"doubts": ["r²SCAN gave no phonons or elastic constants with no load. Its run crashed, or ran out of time or memory."]}, "run_times": ["r²SCAN relaxation of the crystal, in VASP (22 atoms): 7,616 s on 32 vCPUs (AMD EPYC).", "r²SCAN relaxations along the path, in VASP, 9 runs (22 atoms): 3,400 to 20,418 s each on 32 vCPUs (AMD EPYC, Intel Xeon).", "phonons and stiffness of the unstrained crystal, in VASP, with no result as it passed its time limit: 36,004 s on 32 vCPUs (AMD EPYC).", "PBEsol relaxation of the crystal, in VASP (22 atoms): 2,023 s on 32 vCPUs (AMD EPYC).", "PBEsol relaxations along the path, in VASP, 11 runs (22 atoms): 1,341 to 7,837 s each on 32 vCPUs (AMD EPYC, Intel Xeon).", "RPBE relaxation of the crystal, in VASP (22 atoms): 2,300 s on 32 vCPUs (Intel Xeon).", "RPBE relaxations along the path, in VASP, 10 runs (22 atoms): 1,982 to 13,787 s each on 32 vCPUs (AMD EPYC, Intel Xeon)."]}